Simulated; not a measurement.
{"material": "amorphous Ta₄₅Si₃₇Mg₁₈ oxynitride with 26% N", "family": "silicate, aluminate and oxynitride glasses", "design": {"Al": 0, "Mg": 18, "Sr": 0, "La": 0, "Y": 0, "Sc": 0, "Ta": 45, "Ti": 0, "nitrogen": 26}, "nominal_atomic_percent": {"Ta": 16.02, "Si": 13.17, "Mg": 6.41, "O": 47.66, "N": 16.75}, "method": "One small cell of this glass, which a learned potential quenched from the melt. r²SCAN in the DFT code relaxed the atoms without spin, in a cell whose volume the potential had set, and HSE06 was run on the result. A gap lies between a cell's highest filled and lowest empty levels at Γ, so tail and defect states count. The formation energy is from the elements' crystals and O₂ and N₂ molecules, with no correction. The quench is many orders of magnitude faster than any real melt's, and the glass has no hydrogen or pores, so a deposited film may be denser or lighter. This composition may crystallise, unmix or lose nitrogen when it is really melted.", "check_against_measurements": "None of these values has been checked against measurements.", "atoms_in_the_cell": {"Mg": 5, "N": 14, "O": 38, "Si": 12, "Ta": 12}, "shows_crystalline_order": false, "formation_energy_ev_per_atom": -2.345, "r2scan_gap_ev": 2.553, "hse06_gap_ev": 3.392, "relaxation": {"converged": true, "steps": 18, "energy_change_ev": -0.762, "largest_force_left_ev_per_angstrom": 0.049}, "structure_from_the_learned_potential": {"cubic_cell_side_angstrom": 10.402, "positions_angstrom": {"Mg": [[9.786, 7.494, 4.299], [1.154, 8.277, 2.223], [3.861, 4.98, 10.333], [0.247, 8.079, 6.99], [2.119, 2.809, 9.237]], "N": [[3.589, 6.952, 7.123], [4.196, 5.425, 1.969], [6.5, 3.803, 10.266], [5.906, 7.25, 0.733], [4.293, 9.012, 8.959], [5.989, 4.944, 6.917], [9.046, 0.356, 8.32], [0.989, 1.91, 7.793], [3.541, 0.54, 7.05], [7.774, 7.744, 4.749], [5.978, 5.568, 3.756], [4.786, 7.877, 4.651], [5.065, 0.423, 4.275], [8.14, 5.629, 1.664]], "O": [[1.911, 4.67, 9.808], [1.08, 1.943, 0.711], [2.941, 0.925, 9.743], [1.47, 9.659, 0.94], [8.32, 4.938, 4.385], [4.317, 3.119, 3.894], [3.325, 0.985, 1.939], [10.036, 1.644, 2.922], [4.015, 3.474, 8.916], [6.754, 9.394, 9.743], [6.657, 10.002, 6.652], [5.42, 1.156, 8.881], [8.901, 6.216, 6.574], [3.346, 5.336, 4.606], [2.121, 1.322, 5.057], [8.207, 6.113, 9.103], [5.173, 2.499, 6.508], [0.086, 6.323, 0.351], [9.488, 4.001, 8.086], [2.402, 7.185, 9.609], [8.722, 2.3, 0.721], [10.369, 4.061, 1.811], [6.099, 9.001, 2.846], [7.107, 3.345, 2.528], [0.105, 6.585, 2.807], [9.434, 1.864, 5.685], [5.202, 5.985, 9.11], [7.84, 0.016, 4.251], [2.93, 7.726, 2.989], [1.176, 7.41, 5.378], [7.404, 2.265, 7.999], [6.249, 1.336, 1.325], [1.804, 8.999, 7.772], [4.466, 9.202, 1.121], [10.286, 9.247, 3.437], [0.326, 6.367, 8.243], [6.274, 7.415, 6.859], [0.107, 9.873, 5.939]], "Si": [[5.195, 6.368, 7.507], [4.436, 4.699, 3.505], [3.027, 8.044, 8.345], [9.886, 5.617, 1.709], [2.166, 0.643, 0.812], [5.397, 8.642, 10.262], [10.141, 2.48, 1.541], [4.046, 0.31, 8.648], [7.401, 4.857, 3.038], [9.276, 5.577, 7.99], [1.202, 6.079, 9.635], [7.144, 2.692, 1.027]], "Ta": [[7.162, 6.092, 5.523], [4.055, 1.683, 5.243], [5.71, 3.373, 8.138], [1.631, 0.481, 6.738], [4.786, 7.299, 2.537], [7.172, 0.24, 8.311], [6.386, 9.073, 4.921], [5.078, 0.242, 2.328], [9.609, 0.381, 4.307], [6.948, 5.743, 0.037], [3.045, 7.094, 5.129], [9.445, 2.092, 7.528]]}}, "structure_relaxed_by_dft": {"cubic_cell_side_angstrom": 10.402, "positions_angstrom": {"Mg": [[9.72, 7.113, 4.409], [1.257, 8.244, 2.431], [3.891, 4.913, 10.357], [0.219, 8.019, 6.912], [2.121, 2.765, 9.208]], "N": [[3.628, 6.906, 7.168], [4.132, 5.345, 1.992], [6.576, 3.951, 0.048], [5.768, 7.347, 0.825], [4.261, 8.973, 8.926], [5.89, 4.901, 6.907], [8.975, 0.373, 8.172], [0.894, 1.947, 7.804], [3.434, 0.535, 7.052], [7.785, 7.941, 4.693], [5.967, 5.467, 3.705], [5.145, 7.603, 4.807], [4.836, 0.33, 4.298], [8.187, 5.71, 1.705]], "O": [[1.925, 4.606, 9.825], [1.052, 1.9, 0.648], [2.86, 0.871, 9.716], [1.567, 9.611, 1.114], [8.356, 5.282, 4.448], [4.261, 3.013, 3.857], [3.255, 1.134, 1.94], [10.15, 1.543, 2.89], [4.048, 3.45, 8.92], [6.82, 9.288, 9.606], [6.598, 10.038, 6.513], [5.376, 1.099, 8.855], [8.997, 6.628, 6.563], [3.4, 5.276, 4.64], [1.963, 1.258, 5.089], [8.217, 6.114, 9.087], [5.117, 2.435, 6.413], [0.099, 6.268, 0.345], [9.299, 4.114, 7.734], [2.397, 7.123, 9.619], [8.756, 2.285, 0.716], [10.369, 4.023, 1.832], [5.902, 9.117, 2.776], [7.414, 3.365, 2.685], [0.238, 6.5, 2.835], [9.423, 1.808, 5.643], [5.215, 6.002, 9.242], [7.837, 0.152, 4.053], [3.15, 7.742, 3.2], [1.315, 7.332, 5.368], [7.349, 2.274, 8.006], [6.263, 1.533, 1.425], [1.756, 8.937, 7.777], [4.627, 9.737, 0.823], [10.231, 9.102, 3.498], [0.362, 6.285, 8.233], [6.381, 7.326, 7.16], [0.061, 9.806, 5.934]], "Si": [[5.217, 6.297, 7.641], [4.414, 4.573, 3.49], [2.99, 8.007, 8.358], [9.944, 5.601, 1.717], [2.151, 0.624, 0.821], [5.425, 8.72, 10.236], [10.17, 2.436, 1.545], [3.997, 0.264, 8.642], [7.515, 4.916, 3.113], [9.246, 5.695, 7.862], [1.212, 6.009, 9.621], [7.25, 2.809, 1.143]], "Ta": [[6.913, 6.449, 5.455], [3.889, 1.598, 5.262], [5.653, 3.308, 7.975], [1.496, 0.465, 6.79], [4.905, 7.079, 2.614], [7.129, 0.202, 8.212], [6.397, 9.267, 4.715], [5.01, 0.44, 2.293], [9.649, 0.287, 4.248], [6.99, 5.818, 0.065], [3.151, 7.012, 5.204], [9.368, 2.136, 7.44]]}}, "run_times": ["a learned potential's quench at 7 K/ps in LAMMPS, 4 melts to a run, 4 runs (397 to 400 atoms): 2,689 to 3,466 s each on 4 vCPUs (AMD EPYC).", "a learned potential's quench of 6 small cells in LAMMPS (79 atoms): 163 s on 4 vCPUs (AMD EPYC).", "r²SCAN relaxation, 6 runs (79 to 81 atoms): 41 to 218 s each on 16 vCPUs (Intel Xeon).", "r²SCAN single point, 6 runs (79 to 81 atoms): 8 to 19 s each on 16 vCPUs (Intel Xeon).", "HSE06 single point, 6 runs (79 to 81 atoms): 18 to 44 s each on 16 vCPUs (Intel Xeon)."]}